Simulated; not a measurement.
{"series": "The Σ21 (111) twist boundary in fluorite crystals", "what_changes": "the crystal", "about": "These values are gathered from the members' own records, and the series may have further members that aren't given here. A pair of members is compared in the methods that have both. The methods disagree on it if two put it in opposite orders, each by more than any stated margin, and it's otherwise too close to tell if one is within that margin. Signs are counted likewise. A percentage is null where the mean size is within the margin. Agreement between methods doesn't show that they're right.", "quantities": [{"quantity": "the boundary's energy, in J/m²", "methods_and_checks": ["DFT at 0 K in the DFT code, on the lowest form that a search with potentials found, but for any that was set aside. r²SCAN relaxed it, and PBEsol and RPBE are single points, scaled to their own bulk volumes. The boundary has the crystal's own composition. The parted faces keep the boundary's repeat, with no larger reconstruction, and may keep part of the boundary. A larger repeat or a further search may find a weaker cut. Our energies of conducting compounds' boundaries have no lab check, as we found no usable measurement."], "members": [{"member": "CoSi2", "note": "So one of another composition may be lower.", "r²SCAN": 1.088, "PBEsol": 1.012, "RPBE": 0.886}, {"member": "NiSi2", "r²SCAN": 0.736, "PBEsol": 0.778, "RPBE": 0.658}], "agreement": {"margin": 0.02, "all methods": {"on_each_member's_sign": {"agree": 2, "disagree": 0}, "on_each_pair's_order": {"agree": 1, "disagree": 0}}, "PBEsol against r²SCAN": {"on_each_member's_sign": {"agree": 2, "disagree": 0}, "on_each_pair's_order": {"agree": 1, "disagree": 0}, "mean_difference": -0.017, "mean_absolute_difference_as_percent_of_the_mean_size": 6.5, "mean_absolute_difference_in_changes_between_members_as_percent_of_their_mean_size": 33.5}, "RPBE against r²SCAN": {"on_each_member's_sign": {"agree": 2, "disagree": 0}, "on_each_pair's_order": {"agree": 1, "disagree": 0}, "mean_difference": -0.14, "mean_absolute_difference_as_percent_of_the_mean_size": 15.4, "mean_absolute_difference_in_changes_between_members_as_percent_of_their_mean_size": 35.2}}}, {"quantity": "the work of separation, in J/m²", "methods_and_checks": ["DFT at 0 K in the DFT code, on the lowest form that a search with potentials found, but for any that was set aside. r²SCAN relaxed it, and PBEsol and RPBE are single points, scaled to their own bulk volumes. The boundary has the crystal's own composition. The parted faces keep the boundary's repeat, with no larger reconstruction, and may keep part of the boundary. A larger repeat or a further search may find a weaker cut. Our energies of conducting compounds' boundaries have no lab check, as we found no usable measurement."], "members": [{"member": "CoSi2", "note": "So one of another composition may be lower.", "r²SCAN": 2.3, "PBEsol": 2.45, "RPBE": 1.76}, {"member": "NiSi2", "r²SCAN": 1.54, "PBEsol": 1.68, "RPBE": 1.11}], "agreement": {"margin": 0.04, "all methods": {"on_each_member's_sign": {"agree": 2, "disagree": 0}, "on_each_pair's_order": {"agree": 1, "disagree": 0}}, "PBEsol against r²SCAN": {"on_each_member's_sign": {"agree": 2, "disagree": 0}, "on_each_pair's_order": {"agree": 1, "disagree": 0}, "mean_difference": 0.145, "mean_absolute_difference_as_percent_of_the_mean_size": 7.6, "mean_absolute_difference_in_changes_between_members_as_percent_of_their_mean_size": 1.3}, "RPBE against r²SCAN": {"on_each_member's_sign": {"agree": 2, "disagree": 0}, "on_each_pair's_order": {"agree": 1, "disagree": 0}, "mean_difference": -0.485, "mean_absolute_difference_as_percent_of_the_mean_size": 25.3, "mean_absolute_difference_in_changes_between_members_as_percent_of_their_mean_size": 14.5}}}, {"quantity": "the excess volume, in Å³/Å²", "methods_and_checks": ["DFT at 0 K in the DFT code, on the lowest form that a search with potentials found, but for any that was set aside. r²SCAN relaxed it, and PBEsol and RPBE are single points, scaled to their own bulk volumes. The boundary has the crystal's own composition. The parted faces keep the boundary's repeat, with no larger reconstruction, and may keep part of the boundary. A larger repeat or a further search may find a weaker cut. Our energies of conducting compounds' boundaries have no lab check, as we found no usable measurement."], "members": [{"member": "CoSi2", "note": "So one of another composition may be lower.", "r²SCAN": -0.05}, {"member": "NiSi2", "r²SCAN": 0.35}]}]}